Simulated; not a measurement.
{"material": "I4/mmm MoSi₂(001) on Pbca HfO₂(010)", "family": "metals on semiconductors and insulators", "design": {"substrate": "HfO2 Pbca", "film": "MoSi2", "fit": 1}, "method": "One abrupt interface between two stoichiometric slabs in vacuum, at 0 K, with the film strained to the substrate. Indices are on the axes of each space group's standard setting. Each crystal was relaxed beforehand in r²SCAN+rVV10 in VASP. The learned potential PET-MAD ranked its faces and endings, and with D3 chose the arrangement, and but for magnetic metals and some other magnets set the film's thinning and inner displacements and each slab's far face, which DFT holds as they are. r²SCAN+rVV10 in our DFT code (PAW, 480 eV, dipole correction) relaxed up to 6 Å on each side of the interface, and the same atoms of each slab alone, for up to three pairs of endings. The values are those of the pair with the highest work of separation less the cost of its two cuts, which is the potential's less what the bare slabs gain in DFT. Band edges are those of the unstrained bulk crystals in HSE06, plus any spin–orbit shift from r²SCAN in VASP, lined up by the atoms' potentials in each slab's middle, and followed to the interface along any field there.", "check_against_measurements": {"summary": "The barriers were compared with published measurements on 249 pairs, whatever face was measured and with a pair's two barriers related by its measured gap, and were 0.45 eV off for electrons and 0.53 for holes (root mean square), with the largest misses on wide gaps. Their differences between two substrates under one metal beat predicting none, though for electrons only narrowly without the gaps of over 5 eV, but those between two metals on one substrate didn't: they were 0.44 eV off against 0.38, though 70% of those measured at 0.2 eV or more had the right sign. The works were compared with those of 62 pairs, mostly from liquid drops on ceramics or glass and then raised by 28% (the median by which the solid metals' calculated surface energies exceed their liquids' measured surface tensions), and were 0.76 J/m² too high on average, most of all on nitrides, SiC and diamond, and their differences were worse than predicting none (1.04 against 0.54 J/m²). The dipole is unchecked. Where two metals' barriers were calculated to differ by 0.65 eV or more, the measured difference was typically a third of that, so a ranking of metals is the calculation's, and may not hold in real contacts. The 25 electron barriers that were calculated at 0.6 eV or less, with 1.5 eV or more for holes, were 0.5 eV too low on average. About a fifth of the library was added after this comparison: most of its magnets, ordered alloys and semimetals, every crystal of over 24 atoms, and those with Pr, Nd or a noble gas. Eleven electron barriers with those metals, seven of them Cr's, were then 0.77 eV off, or 0.43 without Cr on BN, which was 2.2 eV too low. Three more were stopped unfinished.", "properties": {"electron barrier": {"bar": "missed, with an error in a change of substrate of 0.63 eV, against a bar of 0.40 and 1.31 for predicting no change", "least_change_taken_as_resolved": "0.65 eV"}, "hole barrier": {"bar": "missed, with an error in a change of substrate of 0.80 eV, against a bar of 0.40 and 1.71 for predicting no change", "least_change_taken_as_resolved": "0.8 eV"}}, "failed": {"a barrier's change between two metals on one substrate": "an error of 0.44 eV, against a bar of 0.40 and 0.38 for predicting no change", "work of separation": "an error in a change of 1.04 J/m², against a bar of 0.45 and 0.54 for predicting no change"}}, "known_limit": "Against measurements of liquid metals on crystals with a gap, this method's works of separation did worse than predicting no change. They are those of ideal, clean faces, and can be many times the measured ones, above all on diamond, SiC and nitrides.", "warnings": ["Nothing tests how far the two crystals would react in time, or whether this interface could be grown. Other faces, endings or oxygen contents can give very different values."], "caution": "Some of these results are doubtful; see the notes after them.", "substrate": {"formula": "HfO2", "space_group": "Pbca", "lattice_lengths_A": [5.037, 9.968, 5.214], "face": "(010)", "cells_in_the_ending": 1, "outer_planes_before_relaxing": "O₂, Hf₂ at 0.9 Å, O₂ at 1.8 Å, O₂ at 2.3 Å", "on_the_relaxed_bare_face": "each element's outermost atom lies at a depth of 0.0 Å for O and 1.0 Å for Hf", "hse06_gap_eV": 6.01, "r2scan_rvv10_gap_without_spin_orbit_coupling_eV": 4.88, "spin_orbit_coupling_included": true, "bare_ionisation_energy_eV": 8.65, "bare_electron_affinity_eV": 2.64}, "film": {"formula": "MoSi2", "space_group": "I4/mmm", "lattice_lengths_A": [3.198, 3.198, 7.817], "face": "(001)", "cells_in_the_ending": 1, "outer_planes_before_relaxing": "Si, Mo at 1.3 Å, Si at 2.6 Å", "on_the_relaxed_bare_face": "each element's outermost atom lies at a depth of 0.0 Å for Si and 1.2 Å for Mo", "note": "The lattice lengths are the unstrained crystal's, and the bare levels the strained film's.", "bare_work_function_eV": 4.61}, "fit": "5 cells of MoSi₂(001) on 2 of HfO₂(010), with [2-10] along [10-1], in 52.5 Å² and 141 atoms; the film is strained by +3.1% and −0.4% in the plane and −0.1% along its normal", "values": {"electron_barrier_eV": 0.86, "hole_barrier_eV": 5.15, "work_of_separation_J_per_m2": 1.86, "shortest_distance_across_A": 1.72, "interface_dipole_eV": 1.11}, "standard_errors": {}, "definitions": {"electron_barrier_eV": "The substrate's conduction edge less the Fermi level.", "hole_barrier_eV": "The Fermi level less the substrate's valence edge.", "work_of_separation_J_per_m2": "The energy to part the interface into two relaxed slabs, with the film still strained.", "shortest_distance_across_A": "The shortest distance between an atom of the substrate and one of the film.", "interface_dipole_eV": "How far joining raises the film's levels against the substrate's, from where a common vacuum level puts them."}, "search": ["the learned potential PET-MAD, with D3's dispersion, relaxed 32 placings, and has a work of separation of 1.95 J/m² for this one", "HfO₂ ends, before relaxing and in one cell of its face, in O₂, Hf₂ at 0.9 Å, O₂ at 1.8 Å, O₂ at 2.3 Å", "MoSi₂ ends, before relaxing and in one cell of its face, in Si, Mo at 1.3 Å, Si at 2.6 Å"], "other_endings": [], "bonding": "shortest distance across 1.72 Å (Si–O, the film's atom first); contacts within 1.17 times their covalent radii and 0.7 Å of both atoms' shortest: Si–O 5.7 per nm² at 1.72 Å, Si–Hf 3.8 per nm² at 2.74–2.75 Å", "structure": {"cell_A": [[5.037, 5.214, 0.0], [-5.037, 5.214, 0.0], [0.0, 0.0, 44.8]], "symbols": "O O Hf Hf O O O O Hf Hf O O O O Hf Hf O O O O Hf Hf O O O O Hf Hf O O O O Hf Hf O O O O Hf Hf O O O O Hf Hf O O O O Hf Hf O O O O Hf Hf O O O O Hf Hf O O O O Hf Hf O O O O Hf Hf O O O O Hf Hf O O O O Hf Hf O O O O Hf Hf O O Si Mo Si Si Mo Si Si Mo Si Si Mo Si Si Mo Si Si Mo Si Si Mo Si Si Mo Si Si Mo Si Si Mo Si Si Mo Si Si Mo Si Si Mo Si Si Mo Si Si Mo Si", "substrate_atoms": 96, "positions_from_the_learned_potential_A": [[-0.46, 9.62, 6.85], [2.06, 3.42, 6.84], [-1.35, 8.16, 7.85], [1.17, 4.88, 7.85], [-2.55, 6.41, 8.66], [-0.03, 1.41, 8.66], [2.56, 3.92, 9.27], [0.04, 9.11, 9.27], [1.27, 2.38, 10.11], [-1.25, 5.45, 10.11], [0.63, 0.66, 11.05], [-1.88, 7.16, 11.05], [3.17, 4.57, 11.87], [0.65, 3.25, 11.87], [-1.23, 8.0, 12.81], [1.29, 5.03, 12.81], [-0.01, 6.46, 13.72], [-2.53, 6.58, 13.72], [0.01, 3.97, 14.19], [2.53, 3.85, 14.19], [1.23, 2.42, 15.1], [-1.29, 5.4, 15.1], [-3.18, 5.86, 16.04], [-0.66, 7.18, 16.04], [4.37, 4.57, 16.86], [1.86, 3.25, 16.86], [-1.29, 8.0, 17.79], [1.23, 5.03, 17.79], [-2.51, 6.46, 18.7], [0.01, 1.36, 18.7], [2.51, 3.97, 19.17], [-0.01, 9.06, 19.17], [1.29, 2.42, 20.09], [-1.23, 5.4, 20.09], [0.62, 0.68, 21.09], [-1.91, 7.14, 21.09], [3.15, 4.54, 21.9], [0.63, 3.27, 21.86], [-1.22, 7.98, 22.77], [1.26, 5.0, 22.78], [0.05, 6.52, 23.78], [-2.49, 6.51, 23.79], [0.05, 3.99, 24.28], [2.56, 3.78, 24.28], [1.26, 2.33, 25.23], [-1.22, 5.49, 25.23], [-2.54, 6.48, 26.37], [-0.22, 7.25, 26.18], [-0.46, 4.41, 6.85], [-2.98, 3.42, 6.84], [-1.35, 2.94, 7.85], [-3.86, 4.88, 7.85], [2.49, 6.41, 8.66], [-0.03, 6.62, 8.66], [-2.48, 3.92, 9.27], [0.04, 3.9, 9.27], [1.27, 7.59, 10.11], [3.79, 5.45, 10.11], [0.63, 5.87, 11.05], [3.15, 7.16, 11.05], [-1.86, 4.57, 11.87], [0.65, 8.46, 11.87], [-1.23, 2.79, 12.81], [-3.75, 5.03, 12.81], [-0.01, 1.24, 13.72], [2.51, 6.58, 13.72], [0.01, 9.19, 14.19], [-2.51, 3.85, 14.19], [1.23, 7.64, 15.1], [3.75, 5.4, 15.1], [1.86, 5.86, 16.04], [-0.66, 1.96, 16.04], [-0.66, 4.57, 16.86], [1.86, 8.47, 16.86], [-1.29, 2.79, 17.79], [-3.81, 5.03, 17.79], [2.53, 6.46, 18.7], [0.01, 6.58, 18.7], [-2.53, 3.97, 19.17], [-0.01, 3.85, 19.17], [1.29, 7.64, 20.09], [3.81, 5.4, 20.09], [0.61, 5.88, 21.1], [-1.88, 1.95, 21.08], [-1.88, 4.57, 21.87], [0.65, 8.48, 21.86], [-1.2, 2.83, 22.77], [-3.72, 5.06, 22.76], [-0.0, 1.34, 23.77], [2.53, 6.54, 23.67], [0.06, 9.2, 24.14], [-2.45, 3.91, 24.27], [1.32, 7.69, 24.96], [3.74, 5.37, 24.92], [2.47, 6.46, 26.17], [0.13, 0.65, 26.21], [-1.55, 4.42, 37.96], [-2.56, 6.51, 36.74], [-1.56, 4.42, 35.48], [-0.55, 2.34, 34.18], [-1.56, 4.42, 32.91], [-2.57, 6.51, 31.61], [-1.56, 4.45, 30.3], [-2.56, 6.51, 29.0], [-1.44, 4.21, 27.69], [1.47, 3.38, 37.96], [0.46, 5.46, 36.74], [1.47, 3.38, 35.48], [-2.57, 6.51, 34.18], [1.46, 3.38, 32.91], [0.45, 5.46, 31.63], [1.47, 3.35, 30.3], [0.45, 5.48, 29.11], [1.35, 3.57, 27.7], [2.48, 6.51, 37.96], [1.47, 8.59, 36.74], [2.47, 6.51, 35.48], [3.48, 4.42, 34.18], [2.47, 6.51, 32.91], [1.47, 8.6, 31.62], [2.47, 6.51, 30.38], [1.49, 8.63, 29.04], [2.47, 6.49, 27.9], [-4.58, 5.46, 37.96], [-0.55, 2.34, 36.74], [-4.58, 5.47, 35.48], [1.46, 8.59, 34.18], [-4.58, 5.46, 32.91], [-0.55, 2.35, 31.63], [-4.57, 5.45, 30.35], [-0.55, 2.31, 29.12], [-4.68, 5.47, 27.85], [-0.55, 7.55, 37.96], [3.48, 4.42, 36.74], [-0.55, 7.55, 35.48], [0.46, 5.47, 34.18], [-0.55, 7.55, 32.91], [3.47, 4.42, 31.62], [-0.56, 7.56, 30.35], [3.46, 4.38, 29.06], [-0.44, 7.56, 27.84]], "relaxed_positions_A": [[-0.46, 9.62, 6.85], [2.06, 3.42, 6.84], [-1.35, 8.16, 7.85], [1.17, 4.88, 7.85], [-2.55, 6.41, 8.66], [-0.03, 1.41, 8.66], [2.56, 3.92, 9.27], [0.04, 9.11, 9.27], [1.27, 2.38, 10.11], [-1.25, 5.45, 10.11], [0.63, 0.66, 11.05], [-1.88, 7.16, 11.05], [3.17, 4.57, 11.87], [0.65, 3.25, 11.87], [-1.23, 8.0, 12.81], [1.29, 5.03, 12.81], [-0.01, 6.46, 13.72], [-2.53, 6.58, 13.72], [0.01, 3.97, 14.19], [2.53, 3.85, 14.19], [1.23, 2.42, 15.1], [-1.29, 5.4, 15.1], [-3.18, 5.86, 16.04], [-0.66, 7.18, 16.04], [4.37, 4.57, 16.86], [1.86, 3.25, 16.86], [-1.29, 8.0, 17.79], [1.23, 5.03, 17.79], [-2.51, 6.46, 18.7], [0.01, 1.36, 18.7], [2.51, 3.97, 19.17], [-0.01, 9.06, 19.17], [1.29, 2.42, 20.09], [-1.23, 5.4, 20.09], [0.65, 0.66, 21.03], [-1.86, 7.17, 21.03], [3.18, 4.55, 21.86], [0.65, 3.26, 21.83], [-1.2, 7.97, 22.78], [1.27, 5.01, 22.79], [0.08, 6.53, 23.76], [-2.48, 6.52, 23.69], [0.04, 3.98, 24.19], [2.54, 3.79, 24.2], [1.26, 2.34, 25.19], [-1.23, 5.48, 25.2], [-2.58, 6.43, 26.27], [-0.28, 7.22, 26.12], [-0.46, 4.41, 6.85], [-2.98, 3.42, 6.84], [-1.35, 2.94, 7.85], [-3.86, 4.88, 7.85], [2.49, 6.41, 8.66], [-0.03, 6.62, 8.66], [-2.48, 3.92, 9.27], [0.04, 3.9, 9.27], [1.27, 7.59, 10.11], [3.79, 5.45, 10.11], [0.63, 5.87, 11.05], [3.15, 7.16, 11.05], [-1.86, 4.57, 11.87], [0.65, 8.46, 11.87], [-1.23, 2.79, 12.81], [-3.75, 5.03, 12.81], [-0.01, 1.24, 13.72], [2.51, 6.58, 13.72], [0.01, 9.19, 14.19], [-2.51, 3.85, 14.19], [1.23, 7.64, 15.1], [3.75, 5.4, 15.1], [1.86, 5.86, 16.04], [-0.66, 1.96, 16.04], [-0.66, 4.57, 16.86], [1.86, 8.47, 16.86], [-1.29, 2.79, 17.79], [-3.81, 5.03, 17.79], [2.53, 6.46, 18.7], [0.01, 6.58, 18.7], [-2.53, 3.97, 19.17], [-0.01, 3.85, 19.17], [1.29, 7.64, 20.09], [3.81, 5.4, 20.09], [0.64, 5.87, 21.05], [-1.85, 1.96, 21.03], [-1.86, 4.57, 21.82], [0.68, 8.48, 21.83], [-1.2, 2.83, 22.78], [-3.72, 5.06, 22.77], [-0.01, 1.32, 23.73], [2.54, 6.55, 23.67], [0.04, 9.2, 24.13], [-2.47, 3.92, 24.18], [1.34, 7.73, 25.04], [3.72, 5.35, 24.95], [2.42, 6.41, 26.16], [0.1, 0.73, 26.19], [-1.56, 4.4, 37.93], [-2.57, 6.48, 36.71], [-1.56, 4.4, 35.45], [-0.56, 2.31, 34.15], [-1.57, 4.4, 32.88], [-2.57, 6.48, 31.59], [-1.58, 4.4, 30.24], [-2.57, 6.47, 28.98], [-1.45, 4.17, 27.61], [1.46, 3.36, 37.93], [0.45, 5.44, 36.71], [1.46, 3.36, 35.45], [-2.57, 6.49, 34.15], [1.46, 3.36, 32.88], [0.44, 5.43, 31.6], [1.47, 3.34, 30.24], [0.42, 5.46, 29.06], [1.36, 3.58, 27.64], [2.47, 6.48, 37.93], [1.46, 8.57, 36.71], [2.47, 6.48, 35.45], [3.47, 4.4, 34.15], [2.46, 6.48, 32.88], [1.46, 8.57, 31.59], [2.46, 6.48, 30.32], [1.48, 8.61, 28.94], [2.44, 6.47, 27.88], [-4.58, 5.44, 37.93], [-0.56, 2.31, 36.71], [-4.59, 5.44, 35.45], [1.46, 8.57, 34.15], [-4.59, 5.44, 32.88], [-0.56, 2.33, 31.6], [-4.57, 5.41, 30.29], [-0.54, 2.29, 29.07], [-4.63, 5.43, 27.8], [-0.55, 7.53, 37.93], [3.47, 4.4, 36.71], [-0.56, 7.53, 35.45], [0.45, 5.44, 34.15], [-0.56, 7.53, 32.88], [3.46, 4.4, 31.59], [-0.57, 7.56, 30.29], [3.45, 4.37, 28.99], [-0.52, 7.56, 27.79]], "largest_force_eV_per_A": 0.058}, "notes_on_the_results": {"warnings": ["The joined cell has rearranged, moving an atom of O in HfO₂ by 1.5 Å, and another search could end elsewhere."]}, "run_times": ["structure search with the learned potential PET-MAD and D3 (141 atoms): 216 s on 16 vCPUs (AMD EPYC).", "r²SCAN+rVV10 potentials and edges of a bulk crystal in our DFT code (24 atoms): 12 s on 16 vCPUs (Intel Xeon).", "HSE06 band edges of a bulk crystal in our DFT code (24 atoms): 25 s on 60 vCPUs (AMD EPYC).", "r²SCAN+rVV10 relaxation of a slab in our DFT code, 3 runs (45 to 141 atoms): 40 to 237 s each on 16 vCPUs (Intel Xeon).", "r²SCAN+rVV10 single point of a slab in our DFT code (141 atoms): 237 s on 60 vCPUs (Intel Xeon).", "r²SCAN+rVV10 single point of a slab in our DFT code, 2 runs (45 to 96 atoms): 59 to 250 s each on 16 vCPUs (AMD EPYC, Intel Xeon)."]}